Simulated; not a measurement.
{"film": "amorphous In–Zn oxide (In:Zn = 1:3)", "defect": "one added O", "series": "Added O atoms in amorphous In–Zn oxide (In:Zn = 1:3), from site to site", "method": "Plane-wave PAW DFT in our DFT code, at the one k-point (¼, ¼, ¼) and at the film's own fixed lattice. r²SCAN found the structures, with the middle of a smooth cutoff at 330 eV in the searches and then at 540 eV. HSE06, DD-PBE0 and HISS are single points at those structures, at 510 eV. DD-PBE0 has 1/ε∞ = 0.252 of exact exchange, by the film's calculated ε∞, and HISS is a double range-separated hybrid. An even number of electrons was relaxed without spin, and then tested for a lower magnetic state in r²SCAN, but in the hybrids only at a peroxide's saddles with a narrow gap. \"HSE06, relaxed\" is no single point, but has each structure converged again in HSE06. At each charge DFT relaxed starting structures about the site. Where a first round of those gave a form of the wanted sort, with an even number of electrons, a learned potential proposed more. The lowest form of that sort was taken, which needn't be the lowest in the cell. Where hops were searched, it then settled, step by step, into any lower minimum that it reaches with its charge kept, either over less than 0.2 eV or, if that minimum is no hop away, by a way no higher than its lowest hop. The film wasn't annealed about it. At −2 the added O is an oxide ion like the rest, and is taken to be the one that is left over when all O are matched to the perfect film's sites by the least movement. At 0 two O are bonded, as a peroxide. The first starts lay within about 3.5 Å of the chosen O, and were followed wherever they relaxed to. The charge −1, which has one hole within 4.2 Å of the added O, was searched from their forms. A single hole counts as trapped if two atoms have at least 0.45 of its spin in r²SCAN, by Hirshfeld's moments. r²SCAN tends to spread a hole, and to distort the film too little about it. It may find none where a hybrid would, and the hybrids' single points may bind one too weakly. That, or a missed form, would make the correlation energy U too low. So a hole was also relaxed in HSE06 directly, with the metals pushed back from one O near the defect, and the spin set there. It began from r²SCAN's lowest minimum, or from the form with no hole, and r²SCAN's starts may include its result. In \"HSE06, relaxed\", levels and comparisons between sites take the lower of the two forms, unless that hole went over 4.2 Å away. Where it's over 0.1 eV the lower, those comparisons leave out the other methods' values that involve this charge, as a film's means always do. They leave out those values in every method where HSE06's hole didn't stay at the defect, and r²SCAN's lies over 0.2 eV above one that spread or went elsewhere. A hop moves the defect by over 1.5 Å, or changes which anions are bonded to each other. It keeps its charge all the way, and in r²SCAN has a barrier back of at least 0.15 eV. Ways on which the charge leaves for a band weren't aimed at, and don't count. An oxide ion often moves by pushing on the next, so any O within 3 Å of it may make that move. But where the spare's own place moves no more than 1.5 Å, it's called a rearrangement, and isn't ranked among the ion's hops. A peroxide's paths were searched without spin, so a lower one on which its two holes part would be missed. A hop's barrier is r²SCAN's highest saddle over the start, with no zero-point energy or correction for images. Where it has several, those within 0.1 eV of that one were tested too, and some lower ones, as where its prefactor is large. So was every saddle at which a peroxide's bond is over 1.6 Å long, or shared with a third O, as the hybrids raise those. Its rate adds the waiting time over any of them that lengthens the wait by a quarter or more in some method. An untested one may still be the slowest. A rate is along that one way, and counts no time in any minimum but the start. A hop's end may fall further. A single hop may be undone, so these aren't the activation energies of diffusion. Climbing-image nudged elastic bands (NEBs) ran towards the likeliest neighbouring minima. A saddle was sought at each hump, and any that converged was relaxed down both sides, until saddles, or NEBs with no hump, joined the two ends, or a few rounds had run. The lowest hops found are given, with each sort of end in turn. Rates are from harmonic transition-state theory with quantum modes and no thermal expansion, times Skodje and Truhlar's tunnelling factor for a parabolic barrier. A prefactor is one saddle's rate divided by exp(−barrier/kT), so it includes the zero-point energy, which the barrier leaves out. Every method's rate has r²SCAN's prefactor, in which any other mode within 15 cm⁻¹ of zero counts as 15. The modes are the whole cell's, at the lower cutoff. Structures and charges are r²SCAN's. A way that was still unjoined after a few rounds of NEBs was dropped, unless those put it under every joined hop, in which case more were run. In, Ga and Zn count as bonded to O, F or N within 2.65, 2.35 and 2.5 Å, and to Cl within 0.35 more. Two anions are bonded within 2.1 Å, or 2.3 with Cl. A metal's count of O leaves out an added O₂. Its bond to O is broken or made if it passes that length by 0.15 Å on both sides.", "film's_making": "The film is modelled by 7 cubic, periodic and stoichiometric cells of 153 atoms, with no surface and no hydrogen of their own. A learned potential cooled each from a melt, at 30 K/ps from 1,900 to 700 K, at no pressure. Most compositions were cooled more slowly, but those like this one then tend to crystallise. 3 more of this film's cells were dropped for beginning to crystallise. r²SCAN relaxed the cells to zero pressure, though a cube keeps a shear stress of about 1 GPa, and aged them: it put a vacancy (neutral, and +2) or a proton at each O, or a hydride beside each metal atom, relaxed, undid that and relaxed again, and kept any form that was over 0.04 eV lower with no O–O or metal–metal bond. A wider search can still find lower ones. A sputtered or ALD film isn't made so, and its structure may differ.", "known_errors": "At 14 sites of seven such defects in two compositions, r²SCAN's search was repeated with about twice the starts and paths. Two, of F and Cl in an O's place, found lower starts and hadn't ended. Of the others' 14 lowest barriers, eight stayed within 0.05 eV, and six fell, by 3 to 23%, so a lower hop is often missed. Converged again in cells four times as large, in r²SCAN at the lower cutoff, 13 barriers moved by 0.06 eV (root mean square; 4% of their mean), and one of them by about 20%. Another, which moves 26 atoms, didn't converge there. At the same structures, 94 r²SCAN barriers, none of them O₂'s, differed in VASP by 0.05 eV (root mean square; 4% of their mean), and the oxide ion's by 9%. Against the RPA at the same structures, 131 barriers of F, Cl, N₂ and the oxide ion differed by 8% in r²SCAN, 4% in HSE06, 5% in DD-PBE0 and 14% in HISS (root mean squares, over their mean of 1.3 eV). But 31 of a peroxide were on average 5% under the RPA's in r²SCAN, and 28% over it in HSE06, 33% in DD-PBE0 and 55% in HISS. These defects' prefactors weren't tested, and nor was the harmonic approximation.", "lab_check": "We know of no measured barrier or rate that is surely this defect's, so these values are unchecked.", "cell": {"atoms": "In18 Zn54 O81", "side_Å": 12.4, "film's_density_g/cm³": 6.03}, "site": "cell 5, site 72, an O that was chosen at random, apart from its cell's others", "charges": [{"charge": "−2", "start": {"it_is": "an oxide ion", "its_anions": [{"atom": "O", "its_metals_(and_how_many_O_each_has)": "Zn at 1.97 Å (5 O), In at 2.11 Å (5 O), In at 2.11 Å (6 O), Zn at 2.33 Å (5 O)", "Bader_charge_e": -1.27}]}, "other_charges'_lowest_forms,_with_electrons_at_the_conduction_edge": {"0": {"away_Å": 1.9, "over_this_start,_with_that_move_but_no_barrier_eV": {"r²SCAN": 1.06, "HSE06": 1.32, "DD-PBE0": 1.96, "HISS": 2.16, "HSE06, relaxed": 1.36}}, "−1": {"away_Å": 2.8, "over_this_start,_with_that_move_but_no_barrier_eV": {"r²SCAN": 1.35, "HSE06": 1.66, "DD-PBE0": 1.99, "HISS": 2.14, "HSE06, relaxed": 1.59}}}, "search": "22 relaxations at neighbouring places, 34 NEBs and 31 saddles, some of which may be the same", "hops": [{"hop": "the spare oxide ion moves on", "the_spare's_place_moves,_whichever_O_takes_it,_by_Å": 4.63, "saddles_on_the_way": 7, "film's_change": {"furthest_move": "O by 1.88 Å", "move_over_0.5_Å": "12 O, 7 Zn and 3 In", "bonds_broken": "4 In–O and 11 Zn–O", "bonds_made": "4 In–O and 9 Zn–O"}, "saddle": {"its_unstable_mode_moves_most": "O", "moving_O's_metals": "Zn at 1.87 Å (4 O), Zn at 1.91 Å (4 O), Zn at 2.03 Å (5 O)", "atoms_within_3.5_Å_of_the_moving_O_xyz": "O 0.00 0.00 0.00; Zn 0.36 1.55 -0.97; Zn -0.82 -1.69 -0.34; Zn 0.25 -0.14 2.01; O 2.29 0.05 1.65; O -1.69 0.29 2.28; In 2.89 0.17 -0.28; In -2.85 0.91 0.65; O 0.46 -3.02 0.38; O 2.17 1.40 -1.78; O -2.80 0.08 -1.53; O 1.49 2.82 0.51; O -0.98 -2.37 -2.25", "imaginary_wavenumber_cm⁻¹": 98}, "end": {"it_is": "an oxide ion", "its_anions": [{"atom": "O", "its_metals_(and_how_many_O_each_has)": "Zn at 1.82 Å (3 O), Zn at 2.02 Å (5 O), In at 2.14 Å (5 O)", "Bader_charge_e": -1.25}]}, "end_over_the_start_eV": {"r²SCAN": 0.66, "HSE06": 0.69, "DD-PBE0": 0.69, "HISS": 0.65, "HSE06, relaxed": 0.68}, "barrier_eV": {"r²SCAN": 0.96, "HSE06": 0.99, "DD-PBE0": 0.99, "HISS": 1.0, "HSE06, relaxed": 0.98}, "barrier's_range_across_methods": {"eV": 0.04, "percent_of_their_mean": 4}, "zero-point_change_eV": 0.04, "rates": {"100 °C": {"prefactor_THz": 0.082, "log10_of_the_rate_per_second": {"r²SCAN": -2.0, "HSE06": -2.5, "DD-PBE0": -2.5, "HISS": -2.6, "HSE06, relaxed": -2.3}, "range_in_decades": 0.5}, "250 °C": {"prefactor_THz": 0.098, "log10_of_the_rate_per_second": {"r²SCAN": 1.7, "HSE06": 1.5, "DD-PBE0": 1.4, "HISS": 1.4, "HSE06, relaxed": 1.6}, "range_in_decades": 0.4}, "400 °C": {"prefactor_THz": 0.11, "log10_of_the_rate_per_second": {"r²SCAN": 3.8, "HSE06": 3.6, "DD-PBE0": 3.6, "HISS": 3.6, "HSE06, relaxed": 3.7}, "range_in_decades": 0.3}}, "notes": ["Much of the cell rearranges on the way, so its barrier and prefactor may depend strongly on the cell's size."]}, {"hop": "the spare oxide ion moves on", "the_spare's_place_moves,_whichever_O_takes_it,_by_Å": 4.55, "saddles_on_the_way": 4, "film's_change": {"furthest_move": "O by 2.12 Å", "move_over_0.5_Å": "9 O, 5 Zn and 2 In", "bonds_broken": "3 In–O and 6 Zn–O", "bonds_made": "2 In–O and 7 Zn–O"}, "saddle": {"its_unstable_mode_moves_most": "O", "moving_O's_metals": "Zn at 1.90 Å (4 O), Zn at 1.98 Å (5 O), In at 2.12 Å (5 O)", "atoms_within_3.5_Å_of_the_moving_O_xyz": "O 0.00 0.00 0.00; Zn -1.32 -1.09 0.81; Zn 1.75 0.17 -0.92; In -0.19 2.01 0.65; O 1.97 1.99 0.18; O -1.78 0.30 2.25; O 2.36 -1.66 -0.27; Zn 2.06 -1.37 1.54; O 0.82 0.58 -2.77; O -1.13 2.61 -1.08; O -2.82 -1.21 -0.43; In -1.29 1.18 -2.56; O 0.52 2.23 2.57", "imaginary_wavenumber_cm⁻¹": 91}, "end": {"it_is": "an oxide ion", "its_anions": [{"atom": "O", "its_metals_(and_how_many_O_each_has)": "Zn at 1.95 Å (4 O), Zn at 1.95 Å (4 O), Zn at 2.05 Å (5 O), In at 2.30 Å (5 O)", "Bader_charge_e": -1.28}]}, "end_over_the_start_eV": {"r²SCAN": 0.76, "HSE06": 0.67, "DD-PBE0": 0.67, "HISS": 0.51, "HSE06, relaxed": 0.66}, "barrier_eV": {"r²SCAN": 1.01, "HSE06": 0.96, "DD-PBE0": 0.96, "HISS": 0.82, "HSE06, relaxed": 0.95}, "barrier's_range_across_methods": {"eV": 0.19, "percent_of_their_mean": 20}, "zero-point_change_eV": 0.09, "rates": {"100 °C": {"prefactor_THz": 0.0035, "log10_of_the_rate_per_second": {"r²SCAN": -4.1, "HSE06": -3.4, "DD-PBE0": -3.4, "HISS": -1.5, "HSE06, relaxed": -3.3}, "range_in_decades": 2.6}, "250 °C": {"prefactor_THz": 0.0051, "log10_of_the_rate_per_second": {"r²SCAN": 0.0, "HSE06": 0.5, "DD-PBE0": 0.5, "HISS": 1.8, "HSE06, relaxed": 0.6}, "range_in_decades": 1.8}, "400 °C": {"prefactor_THz": 0.0059, "log10_of_the_rate_per_second": {"r²SCAN": 2.2, "HSE06": 2.6, "DD-PBE0": 2.6, "HISS": 3.6, "HSE06, relaxed": 2.7}, "range_in_decades": 1.4}}, "notes": ["Much of the cell rearranges on the way, so its barrier and prefactor may depend strongly on the cell's size."]}], "barriers_of_the_other_hops_that_were_found,_in_r²SCAN_at_the_lower_cutoff_eV": [1.25]}, {"charge": "0", "start": {"it_is": "a peroxide ion", "bonds": ["O–O at 1.484 Å"], "its_anions": [{"atom": "O", "its_metals_(and_how_many_O_each_has)": "Zn at 2.06 Å (4 O), Zn at 2.06 Å (5 O), In at 2.40 Å (6 O)", "Bader_charge_e": -0.71}, {"atom": "O", "its_metals_(and_how_many_O_each_has)": "Zn at 1.96 Å (4 O), Zn at 2.16 Å (5 O), Zn at 2.24 Å (5 O)", "Bader_charge_e": -0.7}]}, "other_charges'_lowest_forms,_with_electrons_at_the_conduction_edge": {"−1": {"away_Å": 1.0, "over_this_start,_with_that_move_but_no_barrier_eV": {"r²SCAN": 0.29, "HSE06": 0.34, "DD-PBE0": 0.03, "HISS": -0.03, "HSE06, relaxed": 0.23}}, "−2": {"away_Å": 1.9, "over_this_start,_with_that_move_but_no_barrier_eV": {"r²SCAN": -1.06, "HSE06": -1.32, "DD-PBE0": -1.96, "HISS": -2.16, "HSE06, relaxed": -1.36}}}, "search": "36 relaxations at neighbouring places, 14 NEBs and 15 saddles, some of which may be the same", "hops": [{"hop": "the O–O bond passes to another pair of O", "saddles_on_the_way": 1, "film's_change": {"furthest_move": "O by 1.69 Å", "move_over_0.5_Å": "3 O", "bonds_broken": "1 In–O and 2 Zn–O", "bonds_made": "5 Zn–O"}, "saddle": {"its_unstable_mode_moves_most": "O", "bonds": ["O–O at 1.966 Å", "O–O at 1.982 Å"], "its_anions": [{"atom": "O", "its_metals_(and_how_many_O_each_has)": "Zn at 1.98 Å (4 O), Zn at 2.05 Å (5 O), Zn at 2.15 Å (5 O), In at 2.37 Å (6 O)", "Bader_charge_e": -1.03}, {"atom": "O", "its_metals_(and_how_many_O_each_has)": "Zn at 1.94 Å (5 O), Zn at 2.12 Å (5 O), In at 2.14 Å (6 O)", "Bader_charge_e": -0.74}, {"atom": "O", "its_metals_(and_how_many_O_each_has)": "Zn at 1.95 Å (4 O), Zn at 2.16 Å (5 O), Zn at 2.17 Å (5 O), Zn at 2.29 Å (5 O)", "Bader_charge_e": -1.02}], "moving_O's_metals": "Zn at 1.94 Å (5 O), Zn at 2.12 Å (5 O), In at 2.14 Å (6 O)", "atoms_within_3.5_Å_of_the_moving_O_xyz": "O 0.00 0.00 0.00; Zn -0.08 -1.72 -0.90; O -0.78 1.23 -1.33; O 0.57 -1.41 1.27; Zn -1.09 -0.12 1.81; In 1.56 1.14 -0.92; O -2.84 0.01 0.75; Zn -2.37 1.78 -0.15; O 1.82 2.45 0.63; Zn -0.58 0.28 -3.06; O -1.23 1.73 2.38; O -1.54 -2.80 0.00; O 1.72 -2.40 -1.28; O 1.37 0.31 -2.92; O -1.08 -1.85 -2.63; Zn -3.08 -1.65 -0.20", "imaginary_wavenumber_cm⁻¹": 256}, "end": {"it_is": "a peroxide ion", "bonds": ["O–O at 1.488 Å"], "its_anions": [{"atom": "O", "its_metals_(and_how_many_O_each_has)": "Zn at 2.03 Å (5 O), In at 2.12 Å (5 O), Zn at 2.41 Å (5 O)", "Bader_charge_e": -0.71}, {"atom": "O", "its_metals_(and_how_many_O_each_has)": "Zn at 2.03 Å (4 O), Zn at 2.13 Å (5 O), Zn at 2.24 Å (5 O)", "Bader_charge_e": -0.71}]}, "end_over_the_start_eV": {"r²SCAN": 0.28, "HSE06": 0.26, "DD-PBE0": 0.26, "HISS": 0.28, "HSE06, relaxed": 0.25}, "barrier_eV": {"r²SCAN": 1.0, "HSE06": 1.48, "DD-PBE0": 1.51, "HISS": 1.87, "HSE06, relaxed": 1.45}, "barrier's_range_across_methods": {"eV": 0.87, "percent_of_their_mean": 60}, "zero-point_change_eV": -0.04, "rates": {"100 °C": {"prefactor_THz": 31.0, "log10_of_the_rate_per_second": {"r²SCAN": 0.0, "HSE06": -6.5, "DD-PBE0": -6.9, "HISS": -11.7, "HSE06, relaxed": -6.0}, "range_in_decades": 11.8}, "250 °C": {"prefactor_THz": 27.0, "log10_of_the_rate_per_second": {"r²SCAN": 3.8, "HSE06": -0.8, "DD-PBE0": -1.1, "HISS": -4.6, "HSE06, relaxed": -0.5}, "range_in_decades": 8.4}, "400 °C": {"prefactor_THz": 25.0, "log10_of_the_rate_per_second": {"r²SCAN": 5.9, "HSE06": 2.3, "DD-PBE0": 2.1, "HISS": -0.6, "HSE06, relaxed": 2.6}, "range_in_decades": 6.5}}}], "barriers_of_the_other_hops_that_were_found,_in_r²SCAN_at_the_lower_cutoff_eV": [1.06, 1.16, 1.31, 1.68, 1.74, 1.82], "notes": ["In r²SCAN, HSE06, DD-PBE0, HISS and relaxed HSE06, another charge's lowest form lies under the top of every hop that was found, so it may sooner change its charge in a film that has free electrons. Doing so in place may take more."]}], "note_on_the_runs": "A run of rough relaxations has up to four, with the time of all and the steps of the longest.", "run_times": ["rough r²SCAN relaxations of a search, in our DFT code, 15 runs (154 atoms): 259 to 1,685 s each on 4 vCPUs (AMD EPYC, Intel Xeon).", "rough r²SCAN bands, with their saddles and descents, in our DFT code, 48 runs (154 atoms): 126 to 4,358 s each on 4 vCPUs (AMD EPYC, Intel Xeon).", "r²SCAN saddle search and single point, in our DFT code, 3 runs (154 atoms): 201 to 299 s each on 8 vCPUs (AMD EPYC).", "single points in HSE06, DD-PBE0, HISS, with the search for lower states, in our DFT code, 6 runs (154 atoms): 35 to 45 s each on one H100.", "HSE06 saddle search and single point, in our DFT code, 3 runs (154 atoms): 25 to 36 s each on one H100.", "r²SCAN relaxation and single point, in our DFT code, 3 runs (154 atoms): 184 to 534 s each on 8 vCPUs (AMD EPYC, Intel Xeon).", "HSE06 relaxation and single point, in our DFT code, 3 runs (154 atoms): 20 to 33 s each on one H100.", "the whole cell's rough r²SCAN force constants, by finite differences, in our DFT code, 6 runs (154 atoms): 146 to 163 s each on one H100.", "single points in r²SCAN, HSE06, DD-PBE0, HISS, with the search for lower states, in our DFT code, 2 runs (154 atoms): 36 to 47 s each on one H100."]}